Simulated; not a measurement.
{"property": "local vibrational modes of a defect", "host": "4H-SiC", "formula": "SiC", "defect": "a vacancy of Si paired with an interstitial H", "symbol": "v_Si–H_i", "charge": "-1", "space_group_of_the_host": "P6_3mc", "series": ["Local modes of an interstitial H paired with another defect, in 4H-SiC", "Local modes of v_Si–H_i in 4H-SiC, by charge", "Local modes of v_Si–H_i(-1) across hosts"], "method": "Every value is calculated by DFT, and not measured, in the plane-wave PAW program VASP 6.6.1, and is in the meta-GGA r²SCAN unless it's under another method's name. The cell has 96 sites, on the lattice of r²SCAN in our DFT code, with one mean-value k-point, a cutoff of 500 eV and the PAW files C_GW_new, H_GW and Si. Its charge has a uniform background, and its forces no correction for that. Each run began with a rough one in PBEsol, from neutral atoms, whose mismatch in charge can set off a BRMIX warning there. The form and spin that it starts from were the lowest at this charge in HSE06, in a search of many sites, shapes and spins in our DFT code, on an earlier build, in which this charge is stable for some Fermi levels. That leaves out states whose carrier spreads into the host's bands. Such a search misses a lower form in about 4% of cases. r²SCAN relaxed that start, and moved the light atom (H#1) by ±0.02 Å along three axes. The other force constants began as the perfect supercell's in r²SCAN, with guessed springs for new bonds. Those that a local mode needs were then calculated, by further moves along it, until at least 95% of it lay along calculated moves. That analysis is by our own code. To compare methods, the screened hybrid HSE06 and the GGAs PBEsol and RPBE were each set to relax the defect in that cell, and to move it there along the highest of those modes, up to three (only the highest of a degenerate set), allowing for a small change in their shape. All keep that one lattice. Each method's own would change its values. A stretch's anharmonic levels solve Schrödinger's equation on r²SCAN's curve along that mode alone. That leaves out its coupling to bends, rotation and the neighbours' own motion, which matters most for H between two atoms or in a strong hydrogen bond. There is no dispersion term, spin–orbit coupling, temperature or zero-point expansion of the lattice.", "lab_check": "For modes of H, r²SCAN passed a check against 43 measured lines, mostly stretches, in Si, Ge, III–V and II–VI compounds and oxides. Taking the anharmonic fundamental where one is given, it was 3.3% off on average and 12% at worst, and its changes between defects in one host were 15% off, with the right sign in all 61 that were over 3%. Ten of those stretches have only a harmonic value, which was 5% too high on average. With the same anharmonic shifts, HSE06 was about 4% off (mostly too high), PBEsol 6% (mostly too low) and RPBE 3%. Over both H and heavier atoms, 45 isotope shifts were 4.6% off. Most of the measured lines were read in abstracts, reviews and tables, and no mode in a gap of the host's bands was among them.", "known_error": "In 95 defects in oxides, nitrides and other crystals with wide gaps, a cell of about twice this size changed local modes by 0.5% on average and 2.6% at most, but for one that relaxed otherwise. A 2×2×2 k-mesh changed those of about 120 defects by 0.2% on average and 3% at most. Harder PAW files at 950 eV changed 115 defects' modes by 0.5% on average and 7% at most. Moving every atom changed three defects' by at most 0.2%. A mode near a band's edge can count as local in one cell and not in another, and one can be missed if it's weakly localised, above all in a gap, or if it lies mostly on a displaced neighbour. Under 1,000 cm⁻¹ HSE06's values, which come from its forces, are now and then rough. ", "definitions": "A local mode here lies outside the perfect crystal's phonon bands (over 1% above their top, or in a gap and 2.5% clear of them), and has at least 30% of its kinetic energy on the light atoms and their neighbours. The defect's other atoms may have modes of their own, which are given apart, and only where they were calculated and lie over 2% above the bands. The point group is that of the atoms within about 3 Å of the defect, to 0.05 Å. Modes that it makes degenerate are given as one, at their mean, since the cell's shape and its k-points can split them, and can lower the point group too. Wavenumbers are harmonic unless they're called anharmonic, and are for each element's commonest isotope. Whether a mode shows in infrared absorption or Raman scattering isn't calculated. A light atom's force constants and own wavenumbers are with every other atom held, along its three principal axes, and aren't lines of a spectrum. Its quartiles are those of the wavenumbers among which its kinetic energy along that axis is shared once all atoms move. Inside the host's bands these are rough, since they rest mostly on the perfect crystal's force constants, and are no sharp lines. A small v is a vacancy.", "notes": ["In the search another spin lay within about 0.1 eV, so its spin is undecided."], "structure_in_r²SCAN": {"shape": "One H lies between the sites, with 1 C at 1.10 Å. A 4-fold site of Si is empty, 0.91 Å from the H.", "point_group": "C3v", "atoms_Å": {"H#1": "0.000 0.000 0.000", "C#2": "-0.005 0.002 1.096", "Si#3": "-0.004 -1.781 1.623", "Si#4": "-1.549 0.891 1.623", "Si#5": "1.540 0.892 1.623", "C#6": "-0.005 -1.911 -1.593", "C#7": "-1.675 0.962 -1.596", "C#8": "1.659 0.959 -1.594"}, "largest_force_left_eV/Å": 0.005}, "electrons_in_r²SCAN": {"net_spin_μB": 2, "moments_in_the_atoms'_spheres_μB": {"C#6": 0.3, "C#7": 0.34, "C#8": 0.31}, "least_gap_within_one_spin_at_the_k_point_eV": 1.07, "energies_of_other_net_spins_above_it_unrelaxed_eV": {"0 μB, with every electron paired (opposed spins weren't tried, and may lie lower)": 0.7, "4 μB": 2.44}}, "top_of_the_host's_phonon_bands_in_r²SCAN": "956 cm⁻¹, from the force constants of a perfect cell of 160 sites. Those lack the long-range field of the longest longitudinal optical waves, which may lie higher, or in a gap. Without that field a gap among the optical bands can also close, and a mode in it then isn't listed.", "local_modes": [{"r²SCAN_wavenumber_cm⁻¹": 3018, "degeneracy": 1, "lies": "216% above the host's phonon bands", "motion": "It mainly stretches C#2–H#1.", "shares_of_its_kinetic_energy": {"H#1": 0.93, "C#2": 0.07}, "moves_for_a_longest_of_1": {"H#1": "0.00 0.00 -1.00", "C#2": "0.00 0.00 0.08"}, "changes_of_bonds_with_those_moves": {"H#1–C#2": 1.08}, "direction_of_H#1's_move": "0° from the c axis", "isotopes_in_r²SCAN": [{"change": "D in place of H at H#1", "wavenumber_cm⁻¹": 2213, "shift_cm⁻¹": -805.7, "ratio_of_H's_to_D's": 1.364}, {"change": "¹³C in place of ¹²C at C#2", "wavenumber_cm⁻¹": 3010, "shift_cm⁻¹": -8.3}], "anharmonic_in_r²SCAN": {"fundamental_cm⁻¹": 2872, "change_from_the_harmonic_%": -4.8, "first_overtone_cm⁻¹": 5593, "fundamental_with_D_cm⁻¹": 2134, "ratio_of_H's_to_D's": 1.346, "change_in_C#2–H#1_in_Å_and_energy_in_eV": ["-0.279 2.210", "-0.140 0.402", "0.000 0.000", "0.140 0.231", "0.279 0.710", "0.419 1.238"]}, "by_method_cm⁻¹": {"r²SCAN": 3018, "HSE06": 3033, "PBEsol": 2894, "RPBE": 2980}, "methods'_range_as_%_of_their_mean": 4.7}, {"r²SCAN_wavenumber_cm⁻¹": 1031, "degeneracy": 2, "split_in_this_cell_into_cm⁻¹": [1033, 1028], "lies": "8% above the host's phonon bands", "motion": "H#1 moves across its bond to C#2: a bend, or wag.", "shares_of_its_kinetic_energy": {"H#1": 0.7, "C#2": 0.23}, "isotopes_in_r²SCAN": [{"change": "D in place of H at H#1", "no_value": "It then mixes with other modes, or no longer counts as local."}], "by_method_cm⁻¹": {"r²SCAN": 1033, "HSE06": 1041, "PBEsol": 978, "RPBE": 1002}, "methods'_range_as_%_of_their_mean": 6.2}, {"r²SCAN_wavenumber_cm⁻¹": 658, "degeneracy": 1, "lies": "in the gap between the host's phonon bands, from 627 to 740 cm⁻¹", "motion": "It's mostly a motion of other atoms, with under a tenth of its kinetic energy on H#1.", "shares_of_its_kinetic_energy": {"C#2": 0.34, "Si#3": 0.11, "Si#4": 0.11, "Si#5": 0.11, "H#1": 0.03}, "moves_for_a_longest_of_1": {"H#1": "0.00 -0.01 0.94", "C#2": "0.00 -0.01 1.00", "Si#3": "0.00 0.29 -0.22", "Si#4": "0.24 -0.16 -0.23", "Si#5": "-0.24 -0.16 -0.23", "C#6": "0.01 -0.07 -0.02", "C#7": "-0.06 0.03 -0.02", "C#8": "0.05 0.01 -0.01"}, "isotopes_in_r²SCAN": [{"change": "D in place of H at H#1", "wavenumber_cm⁻¹": 651, "shift_cm⁻¹": -7.7, "ratio_of_H's_to_D's": 1.012}, {"change": "¹³C in place of ¹²C at C#2", "wavenumber_cm⁻¹": 650, "shift_cm⁻¹": -8.2}], "by_method_cm⁻¹": {"r²SCAN": 658, "HSE06": 660, "PBEsol": 644, "RPBE": 650}, "methods'_range_as_%_of_their_mean": 2.6}], "light_atoms_in_r²SCAN": [{"atom": "H#1", "neighbours_Å": {"C#2": 1.096}, "principal_axes": [{"axis": "0.00 0.00 1.00", "force_constant_eV/Å²": 31.4, "own_wavenumber_cm⁻¹": 2912, "quartiles_cm⁻¹": [3020, 3020, 3020]}, {"axis": "0.84 -0.54 0.00", "force_constant_eV/Å²": 3.44, "own_wavenumber_cm⁻¹": 964, "quartiles_cm⁻¹": [850, 1030, 1030]}, {"axis": "0.54 0.84 0.00", "force_constant_eV/Å²": 3.39, "own_wavenumber_cm⁻¹": 957, "quartiles_cm⁻¹": [850, 1030, 1030]}], "harmonic_zero_point_energy_saved_by_D_meV": 85}], "bonds_by_method_Å": {"H#1–C#2": {"r²SCAN": 1.096, "HSE06": 1.096, "PBEsol": 1.111, "RPBE": 1.1}}, "host_crystal": {"primitive_cell_Å": ["3.0779 0.0000 0.0000", "-1.5390 2.6655 0.0000", "0.0000 0.0000 10.0772"], "supercell_matrices": {"96 sites": [[4, 2, 0], [-2, 2, 0], [1, 2, 1]]}}, "run_times": ["r²SCAN relaxation, force constants and local modes, in VASP, in the small cell (96 atoms): 4,831 s on 16 vCPUs (Intel Xeon).", "HSE06 relaxation and displacements, in VASP, in the small cell (96 atoms): 2,552 s on 32 vCPUs (AMD EPYC).", "PBEsol relaxation and displacements, in VASP, in the small cell (96 atoms): 686 s on 16 vCPUs (AMD EPYC).", "RPBE relaxation and displacements, in VASP, in the small cell (96 atoms): 674 s on 16 vCPUs (AMD EPYC).", "r²SCAN single point at another spin, in VASP, in the small cell, 2 runs (96 atoms): 99 to 201 s each on 16 vCPUs (AMD EPYC)."]}